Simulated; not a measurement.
{"property": "nucleation of a metal on a surface: a small cluster, flat against heaped", "metal": "Cu", "atoms": 4, "substrate": "Cu(111)", "series": ["Cu clusters on Cu(111), by the number of atoms", "Clusters of 4 atoms on Cu(111), by the metal", "Clusters of 4 Cu atoms, by the substrate"], "slab": "The slab was cut from the bulk crystal, and its lowest 32 atoms are held. Its cell has 64 atoms.", "method": "Plane-wave PAW DFT, with a dipole correction, a 3×3 k-mesh and 0.15 eV of Gaussian smearing, from which the energies are extrapolated to none. r²SCAN+rVV10 (cutoff 450 eV) chose the structures. RPBE (420 eV) and PBEsol (420 eV) relaxed those again wherever they give a value, with no wider search. Each of these has its own lattice constant. In the DFT code each final energy had a search for lower electronic states with collinear spins, which doesn't try every magnetic order. There is no spin–orbit, zero-point or thermal term, and no vibrations were calculated. The free atom is in each method's lowest state, which needn't be the real atom's.", "search": "The learned potentials PET-MAD-S v1.6.0 and PET-OMat-S v1.0.0 (with D3) relaxed 200 random, grown and altered starts, and any that split or came within 4.3 Å of its periodic image was dropped. r²SCAN+rVV10 at 450 eV on a 2×2 k-mesh shifted off Γ began to relax 16 of their low structures, and went on with 7, of which 4 had the full settings. A potential also chose some of the relaxations' steps, but every structure here ends on DFT's own forces (at most 0.06 eV/Å, or 0.08 in the other relaxed methods).", "definitions": "A cluster is heaped if an atom sits on top of others, or stands over 1.2 Å above one and clearly further from the slab, so an upright one counts. Any other is called flat, and can be tilted, puckered or even three-dimensional. Either may be a saddle. One under which a bond of the slab has parted counts apart, as reacted. Reactions, alloying and defects weren't searched for. But for their difference, the energies are of the lower of flat and heaped, and a positive binding is a gain.", "known_errors": "This method missed our own marks against measurements. In r²SCAN+rVV10, dimers' binding on metals had a median error of 47% (0.09 eV; always guessing the measured median gives 34%), too strong in 6 of 14, with the right sign in 10 of 11 changes over 0.1 eV. Lone atoms' binding, nearly all on metals, had a median error of 26% (0.53 eV; always guessing the measured median gives 15%), too strong in 21 of 26, with the right sign in 48 of 62 changes over 0.1 eV. Whether the flat cluster of six is the lower gave the observed wetting in 50 of 59 pairs, and wrongly said 'wets' in 9 and 'does not wet' in 0, while guessing that metals alone are wetted gets 50. No nitride, silica or passivated face was among these. A search of twice the effort from another seed, on 25 random pairs of this sort, ended over 0.1 eV lower for 8 of 129 structures and as much higher for 1 (by at most 1.2 eV, or 11% of that one's binding against free atoms). It found 6 forms that the first hadn't, and missed 3. With a denser mesh (and a metal one layer thicker) or a wider sheet, the binding per atom of 12 clusters of four against free atoms moved by at most 0.09 eV (2%). Heaped less flat moved by at most 0.11 eV (10% of its mean size), but for one case whose new search missed the lowest heap, by 2.0 eV.", "energies_eV": {"heaped less flat, for the whole cluster (positive if flat is lower)": {"r²SCAN+rVV10": 0.76, "RPBE": 0.43, "PBEsol": 0.72}, "binding per atom, against lone adatoms": {"r²SCAN+rVV10": 0.31, "RPBE": 0.21, "PBEsol": 0.33}, "binding of the last atom, against a lone adatom": {"r²SCAN+rVV10": 0.55, "RPBE": 0.41, "PBEsol": 0.58}, "energy per atom over the bulk metal": {"r²SCAN+rVV10": 0.64, "RPBE": 0.49, "PBEsol": 0.63}, "binding per atom, against free atoms": {"r²SCAN+rVV10": 3.5, "RPBE": 2.55, "PBEsol": 3.44}, "binding against two clusters, of 2 and 2 atoms": {"r²SCAN+rVV10": 0.78, "RPBE": 0.57, "PBEsol": 0.82}}, "agreement_on_the_sign": {"heaped less flat, for the whole cluster (positive if flat is lower)": "all 3 methods agree", "binding per atom, against lone adatoms": "all 3 methods agree"}, "structures_in_r²SCAN+rVV10": {"surface_cell_ang": [[10.07, 0.0], [5.04, 8.72]], "flat": {"shape": "planar", "raised_atoms": 0, "distances_between_neighbours_ang": [2.43, 2.44, 2.44, 2.44, 2.45], "each_atom's_nearest_in_the_slab_ang": ["Cu 2.42, Cu 2.43, Cu 2.44", "Cu 2.42, Cu 2.43, Cu 2.44", "Cu 2.39, Cu 2.39, Cu 2.42", "Cu 2.38, Cu 2.42, Cu 2.42"], "heights_over_the_clean_slab's_highest_atom_but_H_ang": [1.91, 1.91, 1.88, 1.89], "largest_move_of_a_slab_atom_but_H_ang": 0.07, "bader_charge_e": 0.04, "atoms'_Hirshfeld_moments_muB": [0.0, 0.0, 0.0, 0.0], "moment_of_the_cell_muB": 0.0, "work_function_eV": 4.38, "binding_within_the_cluster_lifted_off_and_frozen_eV": 6.54, "binding_of_that_frozen_cluster_to_the_slab_eV": 7.45, "distance_to_its_periodic_image_ang": 6.7, "atoms_from_its_middle_ang": ["Cu -0.61 -1.05 0.01", "Cu 0.61 1.05 0.01", "Cu 1.84 -1.06 -0.02", "Cu -1.84 1.06 0.00"], "nearest_slab_atoms_ang": ["Cu -0.66 0.38 -1.95", "Cu 0.62 -1.87 -1.91", "Cu 1.93 0.40 -1.91", "Cu -1.91 2.58 -1.88", "Cu -3.19 0.36 -1.88", "Cu 3.16 -1.82 -1.89", "Cu -1.93 -1.83 -1.88", "Cu 0.62 2.59 -1.88"]}, "heaped": {"shape": "three-dimensional", "raised_atoms": 1, "distances_between_neighbours_ang": [2.36, 2.36, 2.36, 2.46, 2.46, 2.46], "each_atom's_nearest_in_the_slab_ang": ["Cu 4.10", "Cu 2.41, Cu 2.42, Cu 2.42", "Cu 2.41, Cu 2.42, Cu 2.42", "Cu 2.41, Cu 2.42, Cu 2.42"], "heights_over_the_clean_slab's_highest_atom_but_H_ang": [3.78, 1.89, 1.89, 1.89], "largest_move_of_a_slab_atom_but_H_ang": 0.06, "bader_charge_e": 0.13, "atoms'_Hirshfeld_moments_muB": [0.0, 0.0, 0.0, 0.0], "moment_of_the_cell_muB": 0.0, "work_function_eV": 4.22, "binding_within_the_cluster_lifted_off_and_frozen_eV": 6.01, "binding_of_that_frozen_cluster_to_the_slab_eV": 7.22, "distance_to_its_periodic_image_ang": 7.6, "atoms_from_its_middle_ang": ["Cu 0.00 0.00 1.42", "Cu 0.00 1.42 -0.47", "Cu 1.23 -0.71 -0.47", "Cu -1.23 -0.71 -0.47"], "nearest_slab_atoms_ang": ["Cu 2.54 -1.47 -2.35", "Cu 0.00 2.93 -2.35", "Cu -2.54 -1.47 -2.35", "Cu 0.00 -1.50 -2.40", "Cu 1.30 0.75 -2.40", "Cu -1.30 0.75 -2.40"]}}, "lone_adatom": {"binding_against_the_free_atom_eV": {"r²SCAN+rVV10": 3.19, "RPBE": 2.34, "PBEsol": 3.11}, "in_r²SCAN+rVV10": {"each_atom's_nearest_in_the_slab_ang": ["Cu 2.35, Cu 2.35, Cu 2.35"], "heights_over_the_clean_slab's_highest_atom_but_H_ang": [1.81], "largest_move_of_a_slab_atom_but_H_ang": 0.04, "bader_charge_e": 0.04, "atoms'_Hirshfeld_moments_muB": [0.0], "moment_of_the_cell_muB": 0.0, "work_function_eV": 4.52}}, "free_atom's_unpaired_electrons": {"r²SCAN+rVV10": 1.0, "RPBE": 1.0, "PBEsol": 1.0}, "bulk_metal_cohesive_energy_eV": {"r²SCAN+rVV10": 4.14, "RPBE": 3.04, "PBEsol": 4.08}, "clean_slab_in_r²SCAN+rVV10": {"work_function_eV": 4.93}, "other_runs": "Those of the lone adatom, the clean slab and the other references are in this pair's record of two atoms, and each smaller cluster's in its own.", "run_times": ["search for a cluster's structures on the learned potential PET-MAD-S v1.6.0 (68 atoms): 420 s on 8 vCPUs (AMD EPYC).", "search for a cluster's structures on the learned potential PET-OMat-S v1.0.0 (68 atoms): 143 s on 8 vCPUs (AMD EPYC).", "r²SCAN+rVV10 points of a first look at a cluster (first steps chosen on PET-MAD-S v1.6.0, corrected to them), in the DFT code, 8 runs (68 atoms): 87 to 108 s each on 8 vCPUs (AMD EPYC).", "r²SCAN+rVV10 points of a first look at a cluster (first steps chosen on PET-OMat-S v1.0.0, corrected to them), in the DFT code, 8 runs (68 atoms): 65 to 94 s each on 8 vCPUs (AMD EPYC).", "r²SCAN+rVV10 points that relax a cluster, with the search for lower states (first steps chosen on PET-MAD-S v1.6.0, corrected to them), in the DFT code, 2 runs (68 atoms): 392 to 530 s each on 16 vCPUs (AMD EPYC).", "r²SCAN+rVV10 points that relax a cluster, with the search for lower states (first steps chosen on PET-OMat-S v1.0.0, corrected to them), in the DFT code, 2 runs (68 atoms): 581 to 608 s each on 16 vCPUs (AMD EPYC).", "RPBE points that relax a cluster, with the search for lower states (first steps chosen on PET-MAD-S v1.6.0, corrected to them), in the DFT code (68 atoms): 323 s on 16 vCPUs (AMD EPYC).", "PBEsol points that relax a cluster, with the search for lower states (first steps chosen on PET-MAD-S v1.6.0, corrected to them), in the DFT code (68 atoms): 209 s on 16 vCPUs (AMD EPYC).", "r²SCAN+rVV10 single points of a cluster lifted off its slab, with the search for lower states, in the DFT code, 2 runs (4 atoms): 65 to 85 s each on 8 vCPUs (AMD EPYC).", "RPBE points that relax a cluster, with the search for lower states (first steps chosen on PET-OMat-S v1.0.0, corrected to them), in the DFT code (68 atoms): 350 s on 16 vCPUs (AMD EPYC).", "PBEsol points that relax a cluster, with the search for lower states (first steps chosen on PET-OMat-S v1.0.0, corrected to them), in the DFT code (68 atoms): 217 s on 16 vCPUs (AMD EPYC)."]}